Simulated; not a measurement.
{"reaction": "MoO2Cl2 + Si2H6 → MoO2(SiH3)Cl + SiH3Cl", "what": "Silylation in the gas: Cl on Mo changes places with SiH3 on the Si of Si2H6.", "about": "One reaction of two uncharged molecules in the gas. The first is a precursor for atomic layer or chemical vapour deposition, a fragment of one or the product of its earlier exchanges, and the other a co-reactant, etchant, by-product or radical that it may meet. Such reactions run where doses overlap, and are only analogues of those on a surface. The reaction was listed by rule, so the same pair may react faster in another way, and its molecules may never have been made. Each is taken as a monomer, though some, such as BH3 and many of Al's, dimerise. Formulas show which atoms are joined, and no multiple bonds.", "method": {"program": "PySCF 2.15.1, in Gaussian basis sets with density fitting. Elements beyond Kr have scalar-relativistic core potentials, and lighter ones no relativity.", "search": "The learned potential OrbMol-v2 searched each molecule's shapes, conformers and spins. It sought the path from random guesses with the bonds half made, and by drawing the free molecules together, and followed each saddle down on both sides. Isomers of one complex are taken to interconvert freely.", "structures": "The lowest few forms of each molecule and the lowest path's saddles were relaxed in ωB97X-D3(BJ), in def2-TZVP with def2-SVP on C and H. So were that path's intermediates, and the reactants' complex and the deepest one where the potential binds them by over 34 kJ/mol, in one whole spin. That functional also gave the harmonic vibrations (by finite differences), the dipoles, the Mayer bond orders and the Hirshfeld charges, whose free atoms are spherical, spin-restricted Hartree–Fock ones.", "energies": "Single points on those structures in def2-TZVPD, with no counterpoise correction. ωB97M-V is the main method, and each molecule has the spin that is lowest in it. Open shells are unrestricted, and so is a singlet saddle, pair's complex or molecule with a partly filled d shell, where ωB97X-D3(BJ) finds that lower. Those states were tested for stability only in that functional, from which the others start. The d⁰ molecules of Cr, Ru and Os were tested too, unless a doubt says otherwise, but are taken as open shells only where all four functionals prefer that by 8 kJ/mol or more, since exact exchange favours it. Other singlet molecules are restricted and untested. r²SCAN has no exact exchange, and usually puts barriers too low. Spin–orbit coupling is left out, but for the levels of free O, OH and halogen atoms, which are from separate first-order PBE0 runs in our DFT code.", "CCSD(T)": "On restricted Hartree–Fock orbitals with a frozen core, in def2-TZVPP, plus MP2's change on going to def2-QZVPP. It isn't extrapolated to a complete basis. Transition metals' outer s and p shells, and the d shells of Ga to Br and In to I, are correlated in these valence bases with no counterpoise correction, which overbinds their saddles and complexes (by up to 26 kJ/mol, or 39%, in a few tests in MP2).", "thermal_terms": "Ideal gases at 1 bar, of rigid rotors with unscaled harmonic vibrations, each in one conformer. The entropy of modes under about 100 cm⁻¹ is damped by Grimme's formula. All the methods share these terms."}, "known_errors": ["Against measurements on small molecules, ωB97M-V missed three of our five marks. Its reaction enthalpies are off by 7 kJ/mol on average (8%) in 27 cases with no transition metal, which passed, and by 20 (24%) in 14 with one, which missed. Its 16 rates of abstraction are off threefold on average, which passed. Its 12 other rates are off twentyfold, and their changes between like cases by 106%, which missed. The worst are its only two of transition metals: Ti(NMe2)4 with NH3 is ten million times too slow, for no known reason, and Fe(CO)4 with H2, which changes spin, 20,000 times too fast. Its 20 activation energies are off by 7 kJ/mol (42%), which missed. In that order CCSD(T), which lacks that Ti case, is off by 6%, 16%, elevenfold, eightfold and 21%. Four more cases have no calculated rate. Nearly all the rates are of silanes and germanes, and none is of Mo, W, Ru, Rh or Ir, nor of an exchange between centres, a silylation, an addition to an oxo or a transfer of O.", "In 47 random cases with a rate, most of them small, a separate search from other random starts gave one over ten times higher in 1 (2%), by 300,000 times, and over ten times lower in 2.", "DFT refines only the potential's lowest saddle for a stage, unless that fails. "], "molecules": {"MoO2Cl2": {"spin": "singlet", "reacting_bonds": ["Mo–Cl 2.24 Å, order 1.00"], "charges_e": ["Mo +0.89"], "dipole_D": 1.02, "symmetry_number": 2}, "Si2H6": {"spin": "singlet", "reacting_bonds": ["Si–Si 2.33 Å, order 0.95"], "charges_e": ["Si +0.20"], "dipole_D": 0.0, "symmetry_number": 6}, "MoO2(SiH3)Cl": {"spin": "singlet", "reacting_bonds": ["Mo–Si 2.55 Å, order 0.93"], "charges_e": ["Mo +0.78"], "dipole_D": 1.82, "symmetry_number": 1}, "SiH3Cl": {"spin": "singlet", "reacting_bonds": ["Si–Cl 2.05 Å, order 1.13"], "charges_e": ["Si +0.34"], "dipole_D": 1.34, "symmetry_number": 3}}, "reaction_enthalpy_at_298_K_kJ_mol": {"ωB97M-V": 13.2, "PW6B95-D3(BJ)": 22.8, "PBE0-D3(BJ)": 27.5, "r²SCAN-D4": 36.6, "CCSD(T)": 20.7, "range": "23.4 kJ/mol, 97% of their mean size", "signs": "agree"}, "of_which_zero_point_kJ_mol": 0.9, "reaction_entropy_at_298_K_J_mol_K": 14.4, "ωB97M-V_reaction_free_energy_at_1_bar_kJ_mol": {"100 °C": 8.1, "200 °C": 7.1, "300 °C": 6.2, "400 °C": 5.5}, "paths": [{"whole_spin": "singlet", "tries": 216, "path": "The lowest found, which DFT didn't confirm whole, so it has no rate. A lower one may exist.", "stages": [{"saddle_between": "an intermediate that of the reacting bonds has only the old Mo–Cl and the new Mo–Si and the products' complex, by descents in DFT", "imaginary_mode_cm-1": "170i", "enthalpy_over_the_free_reactants_at_298_K_kJ_mol": {"ωB97M-V": 119.7, "PW6B95-D3(BJ)": 117.1, "PBE0-D3(BJ)": 120.6, "r²SCAN-D4": 135.8, "CCSD(T)": 130.6, "range": "18.7 kJ/mol, 15% of their mean size", "signs": "agree"}, "of_which_zero_point_kJ_mol": 8.2, "entropy_at_298_K_J_mol_K": -167.9, "parting": ["Mo–Cl 2.52 Å, order 0.55", "Si–Si 2.76 Å, order 0.29"], "forming": ["Mo–Si 2.53 Å, order 0.83", "Si–Cl 2.42 Å, order 0.59"], "charge_on_the_first_reactants_atoms_e": -0.23, "structure_Å": "Mo 0.00 0.00 0.00; Cl -0.37 1.04 -2.03; Cl -1.57 -1.65 -1.07; O -0.57 1.01 1.20; O 1.66 -0.14 0.15; Si -2.35 -3.46 0.34; H -2.20 -4.38 1.49; H -2.03 -4.29 -0.84; H -3.71 -2.89 0.36; Si -0.25 -2.06 1.45; H 0.12 -2.22 2.87; H 0.13 -3.31 0.72; H -1.79 -2.22 1.51"}]}], "doubts": ["Some of these results are doubtful; see the notes after them."], "notes_on_the_results": {"doubts": ["In ωB97X-D3(BJ) MoO2(SiH3)Cl has a singlet form at least 20 kJ/mol lower, in which a new O–Si bond has formed, so it may not last.", "On the potential the singlet saddle's descent towards the reactants stops in a strained form, about 92 kJ/mol over them. The way between the two wasn't sought, so the barrier may be higher.", "In DFT the singlet path stops at an intermediate, and the rest of the way wasn't followed, so a higher saddle may have been missed."]}, "run_times": ["search over shapes, conformers and spins, with the learned potential OrbMol-v2, 4 runs (5 to 8 atoms): 12 to 24 s each on 4 vCPUs (AMD EPYC, Intel Xeon).", "ωB97X-D3(BJ) relaxations and vibrations, and single points in four functionals, in PySCF, 2 runs (5 to 8 atoms): 182 to 259 s each on 8 vCPUs (AMD EPYC, Intel Xeon).", "ωB97X-D3(BJ) relaxations and vibrations, and single points in four functionals, in PySCF, 2 runs (5 to 8 atoms): 37 to 60 s each on 4 vCPUs (AMD EPYC).", "search for a reaction's path, with the learned potential OrbMol-v2, 2 runs (13 atoms): 298 to 648 s each on 16 vCPUs (AMD EPYC).", "ωB97X-D3(BJ) saddle search and vibrations, and single points in four functionals, in PySCF (13 atoms): 2,254 s on 8 vCPUs (AMD EPYC).", "CCSD(T) in a triple-zeta basis, and MP2 in that and a quadruple-zeta one, in PySCF (13 atoms): 2,482 s on 16 vCPUs (AMD EPYC).", "CCSD(T) in a triple-zeta basis, and MP2 in that and a quadruple-zeta one, in PySCF, 2 runs (5 to 8 atoms): 304 to 783 s each on 8 vCPUs (AMD EPYC).", "CCSD(T) in a triple-zeta basis, and MP2 in that and a quadruple-zeta one, in PySCF, 2 runs (5 to 8 atoms): 24 to 59 s each on 4 vCPUs (AMD EPYC)."]}